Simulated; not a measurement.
{"formula": "KNaCmTaO5", "space_group": "P4/nmm", "property": "effective masses", "method": {"name": "r²SCAN without spin–orbit coupling or phonons, as the bare bands' conductivity masses, averaged over each edge's carriers at 300 K", "program": "The DFT code and BoltzTraP2 26.3.1"}, "notes": ["A carrier's mass is the harmonic mean over directions.", "The distance to the next band is the least at one k-point, among the states within 0.1 eV of the edge.", "The moments are held in their order, which a real crystal may have lost at 300 K. Another order, even of nearly the same energy, can halve or double a heavy mass.", "Values are capped at 50 mₑ. A heavier mass is only rough, and the interpolation's noise can make it far too light.", "In reality an actinide's 5f bands are much changed by spin–orbit coupling and by correlation, which are left out, so the figures for any edge that is made of them are only a rough guide.", "The remaining notes are on the crystal's structure and ground state.", "Nearly all the compounds of Cm from which the hull is built are copies of like elements' compounds, so a missing competing phase is likelier than usual.", "In a wide-gap oxide of Ti, V, Nb, Ta, Mo or W, the gap in r²SCAN is typically 0 to 15% below the measured edge of absorption, by our tests.", "With spin–orbit coupling a gap in r²SCAN is usually too narrow, so it needn't be nearer the real one than the gap without.", "r²SCAN can choose the wrong magnetic order, or give one to a crystal that really has none."], "caution": "Some of these results are doubtful; see the notes after them.", "values": {"electron_mass_mₑ": 1.1, "electron_masses_by_direction_mₑ": {"in the ab plane": 0.85, "along c": 2.3}, "electron_density_of_states_mass_mₑ": 1.2, "effective_density_of_conduction_states_at_300_K_per_cm3": 3.2e+19, "conduction_bottom_at": "Z", "distance_to_the_next_conduction_band_of_its_spin_eV": 0.48, "hole_mass_mₑ": 3.0, "hole_masses_by_direction_mₑ": {"in the ab plane": 2.0, "along c": "over 50"}, "hole_density_of_states_mass_mₑ": 4.2, "effective_density_of_valence_states_at_300_K_per_cm3": 2.2e+20, "valence_top_at": "Γ", "distance_to_the_next_valence_band_of_its_spin_eV": 0.67}, "structure": {"origin_choice": 2, "cell": {"a": 5.725, "c": 8.227}, "sites": [["K", "2a", 0.75, 0.25, 0], ["Na", "2c", 0.25, 0.25, 0.2418], ["Cm", "2b", 0.75, 0.25, 0.5], ["Ta", "2c", 0.25, 0.25, 0.7423], ["O", "2c", 0.25, 0.25, 0.966], ["O", "8j", 0.0195, 0.0195, 0.6716]], "relaxed_in": "r²SCAN", "starting_structure": "a guess, made by putting other elements into another crystal's structure, with its cell estimated from like compounds, by learned potentials and a fit to DFT's volumes"}, "ground_state": {"method": "r²SCAN", "program": "dft", "energy_above_hull_meV_per_atom": 0, "magnetic_order": "antiferromagnetic"}, "notes_on_the_results": {"notes": ["The valence band comes within 0.02 eV of its top at Z too.", "Holes, whose edge lies at Γ: 2.02 mₑ in the ab plane and 810 along c, with a harmonic mean of 3.02. Their band comes within 0.02 eV of that edge at Z, where the gap counts as direct. Their density-of-states mass, with all bands and valleys, is 4.20 mₑ. At the edge's own wavevector, the next band of its spin lies 0.81 eV lower. Among the states within 0.1 eV of the edge, that vertical distance falls to about 0.67 eV."], "on_the_method": {"known_error": "We have no test on magnets or on bands as narrow as its holes', whose masses depend strongly on the functional, and whose real carriers often hop as small polarons."}}, "run_times": {"this_property": ["r²SCAN single point with band energies, 5 runs (18 atoms, 150 k-points, spin-polarised): from 26 s (bands at 30 k-points) to 4.3 min (bands at 320 k-points) on 16 vCPUs, summing to 10 min.", "BoltzTraP2, band interpolation and Boltzmann transport (18 atoms, 6 bands, 189 irreducible k-points): 5 s on 4 vCPUs (AMD EPYC).", "Together these used 2.7 vCPU-hours."]}}